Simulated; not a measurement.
{"material": "Pnma BaCO₃(001) on P6₃mc GaN(10-10)", "family": "junctions of semiconductors and insulators", "design": {"substrate": "GaN", "film": "BaCO3", "fit": 1}, "method": "One abrupt interface between two stoichiometric slabs in vacuum, at 0 K, with the film strained to the substrate. Indices are on the axes of each space group's standard setting. Each crystal was relaxed beforehand in r²SCAN+rVV10 in VASP. The learned potential PET-MAD ranked its faces and endings, and with D3 chose the arrangement, and but for magnetic metals and some other magnets set the film's thinning and inner displacements and each slab's far face, which DFT holds as they are. r²SCAN+rVV10 in our DFT code (PAW, 480 eV, dipole correction) relaxed up to 6 Å on each side of the interface, and the same atoms of each slab alone, for up to three pairs of endings. The values are those of the pair with the highest work of separation less the cost of its two cuts, which is the potential's less what the bare slabs gain in DFT. Band edges are those of the unstrained bulk crystals in HSE06, plus any spin–orbit shift from r²SCAN in VASP, lined up by the atoms' potentials in each slab's middle, and followed to the interface along any field there.", "check_against_measurements": {"summary": "The valence offsets were compared with published measurements on 103 pairs, whatever face was measured, and the conduction offsets on 40, many of them derived from measured gaps. They were 0.91 and 0.93 eV off (root mean square). Half of the valence offsets were within 0.38 eV, but 19 missed by over 1 eV, and the worst by 3.9 eV. Sorted afterwards, those with a face that is said to be made neutral by a partly filled plane, or with a warning of a field, did no better than predicting no change, and those with a gap of over 6 eV were about 1.2 eV off. The work and the dipole are unchecked. About a fifth of the library was added after this comparison: most of its magnets, ordered alloys and semimetals, every crystal of over 24 atoms, and those with Pr, Nd or a noble gas.", "properties": {"valence offset": {"bar": "missed, with a mean error in a change of 0.92 eV, against a bar of 0.35 and 1.76 for predicting no change", "least_change_taken_as_resolved": "0.95 eV"}, "conduction offset": {"bar": "missed, with a mean error in a change of 0.70 eV, against a bar of 0.35 and 1.42 for predicting no change", "least_change_taken_as_resolved": "0.95 eV"}}}, "warnings": ["Nothing tests how far the two crystals would react in time, or whether this interface could be grown. Other faces, endings or oxygen contents can give very different values."], "substrate": {"formula": "GaN", "space_group": "P6_3mc", "lattice_lengths_A": [3.182, 3.182, 5.183], "face": "(10-10)", "cells_in_the_ending": 1, "outer_planes_before_relaxing": "GaN, GaN at 0.9 Å, GaN at 2.8 Å", "on_the_relaxed_bare_face": "each element's outermost atom lies at a depth of 0.0 Å for N and 0.2 Å for Ga", "hse06_gap_eV": 3.2, "r2scan_rvv10_gap_without_spin_orbit_coupling_eV": 2.32, "spin_orbit_coupling_included": true, "bare_ionisation_energy_eV": 6.54, "bare_electron_affinity_eV": 3.34}, "film": {"formula": "BaCO3", "space_group": "Pnma", "lattice_lengths_A": [6.271, 5.323, 8.919], "face": "(001)", "cells_in_the_ending": 1, "outer_planes_before_relaxing": "BaO, O₂ at 0.9 Å, C₂ at 1.5 Å, O₂ at 2.1 Å", "on_the_relaxed_bare_face": "each element's outermost atom lies at a depth of 0.0 Å for O, 0.0 Å for Ba and 1.3 Å for C", "note": "The lattice lengths are the unstrained crystal's, and the bare levels the strained film's.", "hse06_gap_eV": 6.26, "r2scan_rvv10_gap_without_spin_orbit_coupling_eV": 4.91, "spin_orbit_coupling_included": true, "bare_ionisation_energy_eV": 5.36, "bare_electron_affinity_eV": -0.9}, "fit": "1 cell of BaCO₃(001) on 2 of GaN(10-10), with [010] along [0001], in 33.0 Å² and 106 atoms; the film is strained by +1.5% and −2.6% in the plane and +1.0% along its normal", "values": {"valence_offset_eV": -1.35, "conduction_offset_eV": 1.71, "work_of_separation_J_per_m2": 0.96, "shortest_distance_across_A": 2.05, "interface_dipole_eV": -2.53, "alignment": "straddling (type I), with the lower conduction edge in GaN and the higher valence edge in GaN"}, "standard_errors": {}, "definitions": {"valence_offset_eV": "The film's valence edge less the substrate's.", "conduction_offset_eV": "The film's conduction edge less the substrate's.", "work_of_separation_J_per_m2": "The energy to part the interface into two relaxed slabs, with the film still strained.", "shortest_distance_across_A": "The shortest distance between an atom of the substrate and one of the film.", "interface_dipole_eV": "How far joining raises the film's levels against the substrate's, from where a common vacuum level puts them."}, "search": ["the learned potential PET-MAD, with D3's dispersion, relaxed 32 placings, and has a work of separation of 0.99 J/m² for this one", "GaN ends, before relaxing and in one cell of its face, in GaN, GaN at 0.9 Å, GaN at 2.8 Å", "BaCO₃ ends, before relaxing and in one cell of its face, in BaO, O₂ at 0.9 Å, C₂ at 1.5 Å, O₂ at 2.1 Å"], "other_endings": [], "bonding": "shortest distance across 2.05 Å (O–Ga, the film's atom first); contacts within 1.17 times their covalent radii and 0.7 Å of both atoms' shortest: O–Ga 3.0 per nm² at 2.05 Å, Ba–N 6.1 per nm² at 2.73–2.81 Å, Ba–Ga 3.0 per nm² at 3.17 Å", "structure": {"cell_A": [[0.0, 5.183, 0.0], [-6.365, 0.0, 0.0], [0.0, 0.0, 53.76]], "symbols": "Ga N Ga N Ga N Ga N Ga N Ga N Ga N Ga N Ga N Ga N Ga N Ga N Ga N Ga N Ga N Ga N Ga N Ga N Ga N Ga N Ga N Ga N Ga N Ga N Ga N Ga N Ga N Ga N Ba O O O C C O O O Ba Ba O O O C C O O O Ba Ba O O O C C O O O Ba Ba O O O C C O O O Ba Ba O O O C C O O O Ba", "substrate_atoms": 56, "positions_from_the_learned_potential_A": [[-0.0, 5.01, 7.02], [-6.36, 3.22, 6.75], [-1.59, 2.61, 7.56], [-1.59, 0.66, 7.63], [-1.59, 5.16, 9.53], [-1.59, 3.22, 9.48], [-3.18, 2.61, 10.38], [-3.18, 0.65, 10.39], [-0.0, 5.18, 12.23], [-0.0, 3.23, 12.23], [-1.59, 2.59, 13.15], [-1.59, 0.64, 13.15], [-1.59, 5.18, 14.99], [-1.59, 3.23, 14.99], [-3.18, 2.59, 15.91], [-3.18, 0.64, 15.91], [-0.0, 5.18, 17.74], [-0.0, 3.23, 17.74], [-1.59, 2.59, 18.66], [-1.59, 0.64, 18.66], [-1.58, 0.01, 20.5], [-1.58, 3.23, 20.52], [-3.19, 2.59, 21.39], [-3.19, 0.64, 21.35], [-6.36, 0.02, 23.34], [-6.34, 3.25, 23.32], [-1.58, 2.46, 23.89], [-1.63, 0.64, 24.08], [-3.18, 5.01, 7.02], [-3.18, 3.22, 6.75], [-4.77, 2.61, 7.56], [-4.77, 0.66, 7.63], [-4.77, 5.16, 9.53], [-4.77, 3.22, 9.48], [-6.36, 2.61, 10.38], [-0.0, 0.65, 10.39], [-3.18, 5.18, 12.23], [-3.18, 3.23, 12.23], [-4.77, 2.59, 13.15], [-4.77, 0.64, 13.15], [-4.77, 5.18, 14.99], [-4.77, 3.23, 14.99], [-6.36, 2.59, 15.91], [-6.36, 0.64, 15.91], [-3.18, 5.18, 17.74], [-3.18, 3.23, 17.74], [-4.77, 2.59, 18.66], [-4.77, 0.64, 18.66], [-4.79, 0.01, 20.49], [-4.78, 3.24, 20.5], [-6.35, 2.58, 21.41], [-0.0, 0.63, 21.42], [-3.2, 0.02, 23.18], [-3.2, 3.25, 23.29], [-4.77, 2.49, 24.16], [-4.75, 0.63, 24.11], [-0.2, 0.27, 46.95], [-1.15, 2.86, 47.01], [-4.59, 3.99, 46.16], [-4.61, 1.75, 46.17], [-1.31, 2.86, 45.74], [-4.56, 2.87, 45.55], [-1.35, 3.97, 45.08], [-1.37, 1.75, 45.09], [-4.46, 2.86, 44.25], [-3.46, 0.27, 44.1], [-0.32, 2.85, 42.66], [-5.67, 0.24, 42.48], [-2.65, 4.33, 41.72], [-2.23, 1.33, 41.7], [-5.62, 0.23, 41.19], [-2.44, 0.23, 41.06], [-5.84, 4.33, 40.53], [-5.41, 1.33, 40.55], [-2.48, 0.23, 39.76], [-3.5, 2.84, 39.6], [-0.28, 0.24, 38.15], [-1.3, 2.85, 37.98], [-4.31, 3.93, 37.22], [-4.74, 1.75, 37.19], [-1.34, 2.85, 36.69], [-4.52, 2.85, 36.56], [-1.12, 3.94, 36.02], [-1.56, 1.76, 36.05], [-4.48, 2.85, 35.26], [-3.46, 0.24, 35.1], [-0.32, 2.84, 33.64], [-5.66, 0.23, 33.48], [-2.65, 4.33, 32.71], [-2.23, 1.33, 32.7], [-5.62, 0.23, 32.18], [-2.44, 0.23, 32.05], [-5.84, 4.33, 31.52], [-5.41, 1.33, 31.54], [-2.51, 0.24, 30.76], [-3.51, 2.86, 30.59], [-0.26, 0.29, 29.18], [-1.26, 2.9, 29.08], [-4.58, 3.93, 28.12], [-4.7, 1.73, 27.97], [-1.29, 2.89, 27.77], [-4.62, 2.86, 27.41], [-1.22, 3.98, 27.13], [-1.38, 1.77, 27.17], [-4.46, 2.96, 26.1], [-3.24, 0.23, 26.36]], "relaxed_positions_A": [[-0.0, 5.01, 7.02], [-6.36, 3.22, 6.75], [-1.59, 2.61, 7.56], [-1.59, 0.66, 7.63], [-1.59, 5.16, 9.53], [-1.59, 3.22, 9.48], [-3.18, 2.61, 10.38], [-3.18, 0.65, 10.39], [0.0, 5.18, 12.23], [0.0, 3.23, 12.23], [-1.59, 2.59, 13.15], [-1.59, 0.64, 13.15], [-1.59, 5.18, 14.99], [-1.59, 3.23, 14.99], [-3.18, 2.59, 15.91], [-3.18, 0.64, 15.91], [0.0, 5.18, 17.74], [0.0, 3.23, 17.74], [-1.59, 2.59, 18.66], [-1.59, 0.64, 18.66], [-1.58, 0.01, 20.5], [-1.59, 3.23, 20.52], [-3.19, 2.58, 21.4], [-3.19, 0.64, 21.35], [-6.36, 0.02, 23.35], [-6.34, 3.25, 23.32], [-1.59, 2.46, 23.92], [-1.64, 0.64, 24.07], [-3.18, 5.01, 7.02], [-3.18, 3.22, 6.75], [-4.77, 2.61, 7.56], [-4.77, 0.66, 7.63], [-4.77, 5.16, 9.53], [-4.77, 3.22, 9.48], [-6.36, 2.61, 10.38], [-0.0, 0.65, 10.39], [-3.18, 5.18, 12.23], [-3.18, 3.23, 12.23], [-4.77, 2.59, 13.15], [-4.77, 0.64, 13.15], [-4.77, 5.18, 14.99], [-4.77, 3.23, 14.99], [-6.36, 2.59, 15.91], [-6.36, 0.64, 15.91], [-3.18, 5.18, 17.74], [-3.18, 3.23, 17.74], [-4.77, 2.59, 18.66], [-4.77, 0.64, 18.66], [-4.8, 0.01, 20.5], [-4.78, 3.24, 20.51], [-6.35, 2.57, 21.42], [-0.0, 0.63, 21.42], [-3.21, 0.02, 23.18], [-3.2, 3.25, 23.29], [-4.78, 2.49, 24.15], [-4.75, 0.63, 24.11], [-0.2, 0.26, 46.93], [-1.14, 2.85, 46.99], [-4.58, 3.98, 46.15], [-4.61, 1.74, 46.16], [-1.31, 2.85, 45.73], [-4.55, 2.85, 45.53], [-1.35, 3.96, 45.06], [-1.37, 1.73, 45.07], [-4.45, 2.85, 44.24], [-3.46, 0.26, 44.08], [-0.32, 2.84, 42.64], [-5.67, 0.22, 42.46], [-2.65, 4.32, 41.7], [-2.22, 1.31, 41.69], [-5.62, 0.22, 41.17], [-2.43, 0.22, 41.04], [-5.84, 4.32, 40.51], [-5.4, 1.31, 40.53], [-2.47, 0.22, 39.75], [-3.5, 2.83, 39.59], [-0.27, 0.23, 38.13], [-1.3, 2.84, 37.97], [-4.3, 3.92, 37.2], [-4.73, 1.74, 37.18], [-1.34, 2.84, 36.67], [-4.52, 2.84, 36.54], [-1.11, 3.92, 36.01], [-1.56, 1.74, 36.03], [-4.48, 2.84, 35.24], [-3.46, 0.23, 35.08], [-0.32, 2.83, 33.63], [-5.66, 0.22, 33.46], [-2.65, 4.32, 32.7], [-2.22, 1.31, 32.68], [-5.62, 0.22, 32.17], [-2.43, 0.22, 32.04], [-5.84, 4.32, 31.51], [-5.4, 1.31, 31.53], [-2.5, 0.23, 30.75], [-3.5, 2.84, 30.56], [-0.26, 0.29, 29.15], [-1.27, 2.9, 29.05], [-4.58, 3.93, 28.12], [-4.65, 1.73, 28.02], [-1.28, 2.88, 27.75], [-4.59, 2.86, 27.43], [-1.21, 3.98, 27.1], [-1.35, 1.76, 27.14], [-4.43, 2.94, 26.13], [-3.24, 0.23, 26.35]], "largest_force_eV_per_A": 0.073}, "run_times": ["structure search with the learned potential PET-MAD and D3 (106 atoms): 286 s on 16 vCPUs (AMD EPYC).", "r²SCAN+rVV10 potentials and edges of a bulk crystal in our DFT code, 2 runs (4 to 20 atoms): 6 s each on 16 vCPUs (AMD EPYC, Intel Xeon).", "HSE06 band edges of a bulk crystal in our DFT code, 2 runs (4 to 20 atoms): 8 to 9 s each on 16 vCPUs (AMD EPYC, Intel Xeon).", "r²SCAN+rVV10 relaxation of a slab in our DFT code, 3 runs (50 to 106 atoms): 66 to 306 s each on 16 vCPUs (AMD EPYC, Intel Xeon).", "r²SCAN+rVV10 single point of a slab in our DFT code, 3 runs (50 to 106 atoms): 19 to 78 s each on 16 vCPUs (AMD EPYC)."]}